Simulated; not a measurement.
{"formula": "YNi3Si", "space_group": "P4mm", "property": "Bader charges", "method": {"name": "r²SCAN, with Bader's analysis of the density", "program": "our DFT code", "known_error": "In our tests on over 100 crystals, our DFT code's and VASP's mean charges of an element differed by 0.01 e in the median, and by about 0.3 e at most, in perchlorates, where our DFT code's match a calculation with all the electrons."}, "notes": ["Sites are numbered by element in the order of the structure's list, and are given only where an element's atoms differ by 0.05 e or more.", "A Bader charge is not an oxidation state: in a salt it's usually smaller, and in an alloy it also counts how the atoms share the space.", "Our own script averages the atoms' charges, and gives any maximum of the density on a bond between two like atoms of a non-metal or metalloid to those atoms.", "Electrons between the atoms, as in an electride, count as an atom's unless the density has a maximum there."], "structure": {"cell": {"a": 3.84, "c": 4.896}, "sites": [["Y", "1a", 0, 0, 0], ["Ni", "1b", 0.5, 0.5, 0.1855], ["Ni", "2c", 0.5, 0, 0.4856], ["Si", "1b", 0.5, 0.5, 0.7301]], "relaxed_in": "r²SCAN", "starting_structure": "a guess, made by putting other elements into a structure that a learned potential had relaxed, and scaling its cell"}, "values": {"mean_charges_e": {"Y": 1.75, "Ni": -0.6, "Si": 0.05}, "charges_of_unlike_sites_e": {"Ni1": -0.76, "Ni2": -0.52}, "mean_basin_volumes_Å3": {"Y": 14.2, "Ni": 14.7, "Si": 14.0}}, "ground_state": {"method": "r²SCAN", "program": "our DFT code", "energy_above_hull_meV_per_atom": 62, "magnetic_order": "none"}, "run_times": {"this_property": ["Our DFT code, r²SCAN single point with Bader charges (5 atoms, 1,134 k-points): 33 s on 4 vCPUs (AMD EPYC)."]}}